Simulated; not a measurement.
{"series": "Wet etching by NH₂O⁻, with 3 further water molecules: Si–CH₃, with OH or OSiH₃ on the centre", "what_changes": "the number of OSiH₃ groups on the centre", "about": "These values are gathered from the members' own records, and the series may have further members that aren't given here. A pair of members is compared in the methods that have both. The methods disagree on it if two put it in opposite orders, each by more than any stated margin, and it's otherwise too close to tell if one is within that margin. Signs are counted likewise. A percentage is null where the mean size is within the margin. Agreement between methods doesn't show that they're right.", "quantities": [{"quantity": "the free-energy barrier at 25 °C, in kJ/mol, as the largest rise from the separate reactants, their complex or an intermediate", "methods_and_checks": ["Each cluster is a free molecule, whose name gives the bond that breaks after a dash, or as atoms 1 and 2 of its SMILES, and one step's rate isn't a film's etch rate. The functionals' values are def2-TZVPD single points by PySCF 2.15.1, in SMD water unless another continuum is named, on B3LYP-D4's structures, which a learned potential proposed, and with B3LYP-D4's vibrations. Any CCSD(T) is Psi4 1.11's DLPNO, with MP2's correction to the basis limit and ωB97M-V's solvation. The separate reactants are the cluster alone, and the etchant with its waters, each at 1 mol/L but for water, which is pure. Every method's barrier is along the path whose top is the lowest found by ωB97M-V, though it may start from a minimum beside that path, and every method's highest free energy is on that same path, which needn't be the lowest by the other methods. These calculations missed their check against measurements. ωB97M-V's barriers are 13 kJ/mol (17%) off on average for molecules in water, and order 49 of 53 clearly different pairs rightly, but its differences are about as far off as the measured ones are large. Against films' etch rates it's 27 kJ/mol (30%) off for Si, Ge and their compounds, and 44 (54%) too low for metals' oxides. It orders only 24 of 35 clear pairs of films rightly, and wrongly makes nitride faster than silica in dilute HF, and Ge slower than Si in H₂O₂."], "members": [{"member": "Si(OH)₃–CH₃", "note": "Associative. Its record lists a doubt.", "ωB97M-V": 136.2, "PBE0-D3(BJ)": 144.2, "r²SCAN-D4": 138.5, "LC-ωPBE-D3(BJ)": 145.6, "CCSD(T)": 138.9, "ωB97M-V in C-PCM": 139.3}, {"member": "Si(OSiH₃)(OH)₂–CH₃", "note": "Associative. Its record lists a doubt.", "ωB97M-V": 146.8, "PBE0-D3(BJ)": 154.3, "r²SCAN-D4": 148.8, "LC-ωPBE-D3(BJ)": 157.3, "ωB97M-V in C-PCM": 148.5}, {"member": "Si(OSiH₃)₂(OH)–CH₃", "note": "Associative. Its record lists a doubt.", "ωB97M-V": 146.6, "PBE0-D3(BJ)": 151.8, "r²SCAN-D4": 137.3, "LC-ωPBE-D3(BJ)": 151.8, "ωB97M-V in C-PCM": 147.6}, {"member": "Si(OSiH₃)₃–CH₃", "note": "Associative. Its record lists a doubt.", "ωB97M-V": 129.7, "PBE0-D3(BJ)": 136.8, "r²SCAN-D4": 120.4, "LC-ωPBE-D3(BJ)": 138.3, "ωB97M-V in C-PCM": 132.6}], "agreement": {"margin": 4.0, "all methods": {"on_each_member's_sign": {"agree": 4, "disagree": 0}, "on_each_pair's_order": {"agree": 4, "disagree": 0, "too_close_to_tell": 2}}, "PBE0-D3(BJ) against ωB97M-V": {"on_each_member's_sign": {"agree": 4, "disagree": 0}, "on_each_pair's_order": {"agree": 5, "disagree": 0, "too_close_to_tell": 1}, "mean_difference": 6.95, "mean_absolute_difference_as_percent_of_the_mean_size": 5.0, "mean_absolute_difference_in_changes_between_members_as_percent_of_their_mean_size": 14.3}, "r²SCAN-D4 against ωB97M-V": {"on_each_member's_sign": {"agree": 4, "disagree": 0}, "on_each_pair's_order": {"agree": 4, "disagree": 0, "too_close_to_tell": 2}, "mean_difference": -3.57, "mean_absolute_difference_as_percent_of_the_mean_size": 4.1, "mean_absolute_difference_in_changes_between_members_as_percent_of_their_mean_size": 74.7}, "LC-ωPBE-D3(BJ) against ωB97M-V": {"on_each_member's_sign": {"agree": 4, "disagree": 0}, "on_each_pair's_order": {"agree": 5, "disagree": 0, "too_close_to_tell": 1}, "mean_difference": 8.43, "mean_absolute_difference_as_percent_of_the_mean_size": 6.0, "mean_absolute_difference_in_changes_between_members_as_percent_of_their_mean_size": 27.1}, "ωB97M-V in C-PCM against ωB97M-V": {"on_each_member's_sign": {"agree": 4, "disagree": 0}, "on_each_pair's_order": {"agree": 5, "disagree": 0, "too_close_to_tell": 1}, "mean_difference": 2.18, "mean_absolute_difference_as_percent_of_the_mean_size": 1.6, "mean_absolute_difference_in_changes_between_members_as_percent_of_their_mean_size": 12.2}}}, {"quantity": "the path's highest free energy above the separate reactants at 25 °C, in kJ/mol", "methods_and_checks": ["Each cluster is a free molecule, whose name gives the bond that breaks after a dash, or as atoms 1 and 2 of its SMILES, and one step's rate isn't a film's etch rate. The functionals' values are def2-TZVPD single points by PySCF 2.15.1, in SMD water unless another continuum is named, on B3LYP-D4's structures, which a learned potential proposed, and with B3LYP-D4's vibrations. Any CCSD(T) is Psi4 1.11's DLPNO, with MP2's correction to the basis limit and ωB97M-V's solvation. The separate reactants are the cluster alone, and the etchant with its waters, each at 1 mol/L but for water, which is pure. Every method's barrier is along the path whose top is the lowest found by ωB97M-V, though it may start from a minimum beside that path, and every method's highest free energy is on that same path, which needn't be the lowest by the other methods. These calculations missed their check against measurements. ωB97M-V's barriers are 13 kJ/mol (17%) off on average for molecules in water, and order 49 of 53 clearly different pairs rightly, but its differences are about as far off as the measured ones are large. Against films' etch rates it's 27 kJ/mol (30%) off for Si, Ge and their compounds, and 44 (54%) too low for metals' oxides. It orders only 24 of 35 clear pairs of films rightly, and wrongly makes nitride faster than silica in dilute HF, and Ge slower than Si in H₂O₂."], "members": [{"member": "Si(OH)₃–CH₃", "ωB97M-V": 132.1, "PBE0-D3(BJ)": 135.1, "r²SCAN-D4": 127.8, "LC-ωPBE-D3(BJ)": 145.3, "CCSD(T)": 136.1, "ωB97M-V in C-PCM": 128.1}, {"member": "Si(OSiH₃)(OH)₂–CH₃", "ωB97M-V": 132.6, "PBE0-D3(BJ)": 136.8, "r²SCAN-D4": 130.0, "LC-ωPBE-D3(BJ)": 145.6, "ωB97M-V in C-PCM": 129.0}, {"member": "Si(OSiH₃)₂(OH)–CH₃", "ωB97M-V": 135.7, "PBE0-D3(BJ)": 140.1, "r²SCAN-D4": 124.6, "LC-ωPBE-D3(BJ)": 143.5, "ωB97M-V in C-PCM": 135.6}, {"member": "Si(OSiH₃)₃–CH₃", "ωB97M-V": 129.7, "PBE0-D3(BJ)": 136.8, "r²SCAN-D4": 120.4, "LC-ωPBE-D3(BJ)": 138.3, "ωB97M-V in C-PCM": 132.6}], "agreement": {"margin": 4.0, "all methods": {"on_each_member's_sign": {"agree": 4, "disagree": 0}, "on_each_pair's_order": {"agree": 0, "disagree": 2, "too_close_to_tell": 4}}, "PBE0-D3(BJ) against ωB97M-V": {"on_each_member's_sign": {"agree": 4, "disagree": 0}, "on_each_pair's_order": {"agree": 0, "disagree": 0, "too_close_to_tell": 6}, "mean_difference": 4.68, "mean_absolute_difference_as_percent_of_the_mean_size": 3.5, "mean_absolute_difference_in_changes_between_members_as_percent_of_their_mean_size": null}, "r²SCAN-D4 against ωB97M-V": {"on_each_member's_sign": {"agree": 4, "disagree": 0}, "on_each_pair's_order": {"agree": 1, "disagree": 0, "too_close_to_tell": 5}, "mean_difference": -6.82, "mean_absolute_difference_as_percent_of_the_mean_size": 5.1, "mean_absolute_difference_in_changes_between_members_as_percent_of_their_mean_size": null}, "LC-ωPBE-D3(BJ) against ωB97M-V": {"on_each_member's_sign": {"agree": 4, "disagree": 0}, "on_each_pair's_order": {"agree": 1, "disagree": 0, "too_close_to_tell": 5}, "mean_difference": 10.7, "mean_absolute_difference_as_percent_of_the_mean_size": 8.0, "mean_absolute_difference_in_changes_between_members_as_percent_of_their_mean_size": null}, "ωB97M-V in C-PCM against ωB97M-V": {"on_each_member's_sign": {"agree": 4, "disagree": 0}, "on_each_pair's_order": {"agree": 0, "disagree": 0, "too_close_to_tell": 6}, "mean_difference": -1.2, "mean_absolute_difference_as_percent_of_the_mean_size": 2.0, "mean_absolute_difference_in_changes_between_members_as_percent_of_their_mean_size": null}}}]}